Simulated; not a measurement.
{"material": "R-3 CrCl₃(0001) on Pnnm OsAs₂(010)", "family": "junctions of semiconductors and insulators", "design": {"substrate": "OsAs2", "film": "CrCl3", "fit": 1}, "method": "One abrupt interface between two stoichiometric slabs in vacuum, at 0 K, with the film strained to the substrate. Indices are on the axes of each space group's standard setting. Each crystal was relaxed beforehand in r²SCAN+rVV10 in VASP. The learned potential PET-MAD ranked its faces and endings, and with D3 chose the arrangement, and but for magnetic metals and some other magnets set the film's thinning and inner displacements and each slab's far face, which DFT holds as they are. r²SCAN+rVV10 in our DFT code (PAW, 480 eV, dipole correction) relaxed up to 6 Å on each side of the interface, and the same atoms of each slab alone, for up to three pairs of endings. The values are those of the pair with the highest work of separation less the cost of its two cuts, which is the potential's less what the bare slabs gain in DFT. Band edges are those of the unstrained bulk crystals in HSE06, plus any spin–orbit shift from r²SCAN in VASP, lined up by the atoms' potentials in each slab's middle, and followed to the interface along any field there.", "check_against_measurements": {"summary": "The valence offsets were compared with published measurements on 103 pairs, whatever face was measured, and the conduction offsets on 40, many of them derived from measured gaps. They were 0.91 and 0.93 eV off (root mean square). Half of the valence offsets were within 0.38 eV, but 19 missed by over 1 eV, and the worst by 3.9 eV. Sorted afterwards, those with a face that is said to be made neutral by a partly filled plane, or with a warning of a field, did no better than predicting no change, and those with a gap of over 6 eV were about 1.2 eV off. The work and the dipole are unchecked. About a fifth of the library was added after this comparison: most of its magnets, ordered alloys and semimetals, every crystal of over 24 atoms, and those with Pr, Nd or a noble gas.", "properties": {"valence offset": {"bar": "missed, with a mean error in a change of 0.92 eV, against a bar of 0.35 and 1.76 for predicting no change", "least_change_taken_as_resolved": "0.95 eV"}, "conduction offset": {"bar": "missed, with a mean error in a change of 0.70 eV, against a bar of 0.35 and 1.42 for predicting no change", "least_change_taken_as_resolved": "0.95 eV"}}}, "known_limit": "Our DFT code often warns that a k-mesh, which is shifted off Γ, lacks the crystal's symmetry. For 107 bulk crystals with that warning, the HSE06 gaps were within 0.1 eV of VASP's. Its effect on the slabs is untested.", "warnings": ["HSE06 can miss a magnet's gap by over 1 eV. It makes those of iron(III)'s and chromium(III)'s oxides too wide, and those of manganese(II)'s compounds too narrow.", "Nothing tests how far the two crystals would react in time, or whether this interface could be grown. Other faces, endings or oxygen contents can give very different values."], "substrate": {"formula": "OsAs2", "space_group": "Pnnm", "lattice_lengths_A": [5.411, 6.197, 3.027], "face": "(010)", "cells_in_the_ending": 1, "outer_planes_before_relaxing": "As, Os at 0.8 Å, As at 1.7 Å", "on_the_relaxed_bare_face": "each element's outermost atom lies at a depth of 0.0 Å for As and 1.0 Å for Os", "hse06_gap_eV": 1.25, "r2scan_rvv10_gap_without_spin_orbit_coupling_eV": 0.81, "spin_orbit_coupling_included": true, "bare_ionisation_energy_eV": 5.85, "bare_electron_affinity_eV": 4.6}, "film": {"formula": "CrCl3", "space_group": "R-3", "lattice_lengths_A": [5.952, 5.952, 17.203], "face": "(0001)", "cells_in_the_ending": 1, "outer_planes_before_relaxing": "Cl₃, Cr₂ at 1.3 Å, Cl₃ at 2.7 Å", "on_the_relaxed_bare_face": "each element's outermost atom lies at a depth of 0.0 Å for Cl and 1.3 Å for Cr", "note": "The lattice lengths are the unstrained crystal's, and the bare levels the strained film's.", "hse06_gap_eV": 3.91, "r2scan_rvv10_gap_without_spin_orbit_coupling_eV": 2.43, "spin_orbit_coupling_included": false, "bare_ionisation_energy_eV": 8.4, "bare_electron_affinity_eV": 4.49}, "fit": "1 cell of CrCl₃(0001) on 2 of OsAs₂(010), with [11-20] along [001], in 32.8 Å² and 80 atoms; the film is strained by +5.0% and +1.7% in the plane and −3.7% along its normal", "values": {"valence_offset_eV": -2.28, "conduction_offset_eV": 0.38, "work_of_separation_J_per_m2": 0.26, "shortest_distance_across_A": 3.5, "interface_dipole_eV": 0.27, "alignment": "straddling (type I), with the lower conduction edge in OsAs₂ and the higher valence edge in OsAs₂"}, "standard_errors": {}, "definitions": {"valence_offset_eV": "The film's valence edge less the substrate's.", "conduction_offset_eV": "The film's conduction edge less the substrate's.", "work_of_separation_J_per_m2": "The energy to part the interface into two relaxed slabs, with the film still strained.", "shortest_distance_across_A": "The shortest distance between an atom of the substrate and one of the film.", "interface_dipole_eV": "How far joining raises the film's levels against the substrate's, from where a common vacuum level puts them."}, "search": ["the learned potential PET-MAD, with D3's dispersion, relaxed 32 placings, and has a work of separation of 0.26 J/m² for this one", "OsAs₂ ends, before relaxing and in one cell of its face, in As, Os at 0.8 Å, As at 1.7 Å", "CrCl₃ ends, before relaxing and in one cell of its face, in Cl₃, Cr₂ at 1.3 Å, Cl₃ at 2.7 Å", "the potential has no spin, and was given Al in place of Cr", "in the search, magnetic CrCl₃ kept its bulk's structure throughout"], "other_endings": [], "bonding": "shortest distance across 3.50 Å (Cl–As, the film's atom first); contacts within 1.17 times their covalent radii and 0.7 Å of both atoms' shortest: none", "magnetism": ["bulk CrCl₃ is ferromagnetic, with 3.0 µB on Cr and 3.0 µB for each formula unit, which came lowest from 8 collinear starts in VASP's r²SCAN before it was relaxed, though another nearly ties with it; longer and non-collinear orders weren't tried, and the real crystal's may differ", "in our DFT code's spheres, which differ from VASP's, its magnetic atoms nearest the interface have 2.7 µB on Cr, against 2.7 µB on Cr at the bare face; inside the slab they have 2.7 µB on Cr", "with spins started as in the bulk, the joined cell has 24.0 µB, and its parts 24.0"], "moments_of_the_structures_atoms_bohr_magnetons": [0.0, 0.0, 0.0, -0.0, -0.0, -0.0, 0.0, -0.0, 0.0, -0.0, -0.0, -0.0, 0.0, -0.0, -0.0, -0.0, -0.0, -0.0, -0.0, -0.0, -0.0, -0.0, -0.0, -0.01, -0.0, 0.0, -0.0, -0.0, -0.0, -0.0, -0.0, 0.0, 0.0, -0.0, -0.0, -0.0, 0.0, -0.0, 0.0, -0.0, -0.0, -0.0, -0.0, -0.0, 0.0, -0.0, -0.0, -0.01, -0.02, -0.02, -0.02, 2.73, 2.72, -0.02, -0.02, -0.02, -0.02, -0.02, -0.02, 2.72, 2.72, -0.02, -0.02, -0.02, -0.02, -0.02, -0.02, 2.72, 2.72, -0.02, -0.02, -0.02, -0.02, -0.02, -0.01, 2.74, 2.74, -0.02, -0.02, -0.02], "structure": {"cell_A": [[-6.055, 0.0, 0.0], [-3.027, -5.411, 0.0], [0.0, 0.0, 60.48]], "symbols": "As Os As As Os As As Os As As Os As As Os As As Os As As Os As As Os As As Os As As Os As As Os As As Os As As Os As As Os As As Os As As Os As Cl Cl Cl Cr Cr Cl Cl Cl Cl Cl Cl Cr Cr Cl Cl Cl Cl Cl Cl Cr Cr Cl Cl Cl Cl Cl Cl Cr Cr Cl Cl Cl", "substrate_atoms": 48, "positions_from_the_learned_potential_A": [[-6.06, -0.94, 7.35], [-4.54, -2.62, 8.37], [-6.05, -4.45, 9.05], [-4.54, -1.79, 10.54], [-6.05, -5.4, 11.35], [-4.54, -3.66, 12.18], [-6.05, -0.92, 13.61], [-4.54, -2.71, 14.44], [-6.05, -4.49, 15.27], [-4.54, -1.78, 16.71], [-3.03, 0.0, 17.53], [-4.54, -3.63, 18.36], [-6.05, -0.92, 19.8], [-4.54, -2.71, 20.63], [-6.05, -4.49, 21.46], [-4.54, -1.78, 22.9], [-3.03, 0.0, 23.73], [-4.54, -3.63, 24.56], [-6.06, -0.95, 25.98], [-4.55, -2.69, 26.82], [-6.05, -4.49, 27.63], [-4.55, -1.75, 29.12], [-6.06, -5.33, 29.8], [-4.55, -3.64, 30.81], [-3.03, -0.94, 7.35], [-1.52, -2.62, 8.37], [-3.03, -4.45, 9.05], [-1.51, -1.79, 10.54], [-3.03, -5.4, 11.35], [-7.57, -3.66, 12.18], [-3.03, -0.92, 13.61], [-7.57, -2.71, 14.44], [-3.03, -4.49, 15.27], [-1.51, -1.78, 16.71], [0.0, 0.0, 17.53], [-7.57, -3.63, 18.36], [-3.03, -0.92, 19.8], [-7.57, -2.71, 20.63], [-3.03, -4.49, 21.46], [-1.51, -1.78, 22.9], [0.0, 0.0, 23.73], [-7.57, -3.63, 24.56], [-3.03, -0.95, 25.98], [-1.52, -2.69, 26.82], [-3.03, -4.49, 27.63], [-1.52, -1.75, 29.11], [-3.03, -5.32, 29.81], [-7.57, -3.64, 30.79], [-5.17, -0.05, 53.13], [-1.97, -1.95, 53.13], [-5.16, -3.86, 53.13], [-7.13, -3.76, 51.85], [-1.07, -0.15, 51.84], [-3.03, -3.86, 50.56], [-6.23, -1.96, 50.56], [-3.04, -0.05, 50.56], [-2.14, -1.86, 47.6], [-4.99, -3.76, 47.6], [-5.16, -0.26, 47.6], [-1.07, -0.15, 46.32], [-4.1, -1.96, 46.32], [-3.03, -0.25, 45.04], [-3.2, -3.76, 45.04], [-6.06, -1.85, 45.04], [-5.17, -3.66, 42.08], [-4.99, -0.15, 42.08], [-2.14, -2.06, 42.08], [-4.1, -1.96, 40.8], [-7.13, -3.76, 40.8], [-6.06, -2.06, 39.52], [-3.2, -0.16, 39.52], [-3.04, -3.66, 39.52], [-5.17, -0.05, 36.56], [-1.97, -1.95, 36.56], [-5.16, -3.86, 36.56], [-7.13, -3.76, 35.28], [-1.07, -0.15, 35.28], [-3.03, -3.86, 34.0], [-6.23, -1.96, 34.0], [-3.04, -0.05, 34.0]], "relaxed_positions_A": [[-6.06, -0.94, 7.35], [-4.54, -2.62, 8.37], [-6.05, -4.45, 9.05], [-4.54, -1.79, 10.54], [-6.05, -5.4, 11.35], [-4.54, -3.66, 12.18], [-6.05, -0.92, 13.61], [-4.54, -2.71, 14.44], [-6.05, -4.49, 15.27], [-4.54, -1.78, 16.71], [-3.03, 0.0, 17.53], [-4.54, -3.63, 18.36], [-6.05, -0.92, 19.8], [-4.54, -2.71, 20.63], [-6.05, -4.49, 21.46], [-4.54, -1.78, 22.9], [-3.03, 0.0, 23.73], [-4.54, -3.63, 24.56], [-6.06, -0.94, 26.0], [-4.54, -2.7, 26.83], [-6.06, -4.48, 27.64], [-4.54, -1.77, 29.13], [-6.06, -5.34, 29.8], [-4.55, -3.64, 30.83], [-3.03, -0.94, 7.35], [-1.52, -2.62, 8.37], [-3.03, -4.45, 9.05], [-1.51, -1.79, 10.54], [-3.03, -5.4, 11.35], [-7.57, -3.66, 12.18], [-3.03, -0.92, 13.61], [-7.57, -2.71, 14.44], [-3.03, -4.49, 15.27], [-1.51, -1.78, 16.71], [0.0, 0.0, 17.53], [-7.57, -3.63, 18.36], [-3.03, -0.92, 19.8], [-7.57, -2.71, 20.63], [-3.03, -4.49, 21.46], [-1.51, -1.78, 22.9], [0.0, 0.0, 23.73], [-7.57, -3.63, 24.56], [-3.03, -0.94, 26.0], [-1.51, -2.7, 26.83], [-3.03, -4.48, 27.64], [-1.52, -1.77, 29.12], [-3.03, -5.33, 29.8], [-7.57, -3.64, 30.82], [-5.15, -0.06, 53.19], [-1.95, -1.96, 53.19], [-5.15, -3.87, 53.19], [-7.11, -3.76, 51.91], [-1.06, -0.16, 51.91], [-3.02, -3.86, 50.63], [-6.22, -1.96, 50.63], [-3.02, -0.05, 50.63], [-2.13, -1.86, 47.67], [-4.98, -3.76, 47.67], [-5.15, -0.26, 47.67], [-1.06, -0.16, 46.39], [-4.09, -1.96, 46.38], [-3.02, -0.26, 45.1], [-3.19, -3.77, 45.1], [-6.05, -1.86, 45.1], [-5.15, -3.66, 42.15], [-4.98, -0.15, 42.15], [-2.12, -2.06, 42.15], [-4.09, -1.96, 40.87], [-7.11, -3.76, 40.86], [-6.04, -2.06, 39.58], [-3.19, -0.16, 39.58], [-3.02, -3.66, 39.58], [-5.17, -0.01, 36.57], [-1.94, -1.96, 36.56], [-5.17, -3.92, 36.57], [-7.13, -3.75, 35.27], [-1.07, -0.17, 35.27], [-3.03, -3.92, 33.97], [-6.26, -1.95, 33.96], [-3.03, -0.01, 33.94]], "largest_force_eV_per_A": 0.064}, "notes_on_the_results": {"warnings": ["Real CrCl₃ is an antiferromagnet, whose ferromagnetic layers alternate in direction."]}, "run_times": ["structure search with the learned potential PET-MAD and D3 (80 atoms): 131 s on 16 vCPUs (AMD EPYC).", "r²SCAN+rVV10 potentials and edges of a bulk crystal in our DFT code, 2 runs (6 to 8 atoms): 11 s each on 16 vCPUs (AMD EPYC, Intel Xeon).", "HSE06 band edges of a bulk crystal in our DFT code, 2 runs (6 to 8 atoms): 9 to 15 s each on 16 vCPUs (AMD EPYC).", "r²SCAN+rVV10 relaxation of a slab in our DFT code, 3 runs (32 to 80 atoms): 207 to 1,516 s each on 16 vCPUs (Intel Xeon).", "r²SCAN+rVV10 single point of a slab in our DFT code, 3 runs (32 to 80 atoms): 37 to 302 s each on 16 vCPUs (AMD EPYC, Intel Xeon)."]}